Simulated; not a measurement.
{"formula": "AgGaP2S6", "space_group": "Pbca", "property": "Bader charges", "method": {"name": "r²SCAN+rVV10, with Bader's analysis of the density", "program": "our DFT code", "known_error": "In our tests on over 100 crystals, our DFT code's and VASP's mean charges of an element differed by 0.01 e in the median, and by about 0.3 e at most, in perchlorates, where our DFT code's match a calculation with all the electrons."}, "notes": ["Sites are numbered by element in the order of the structure's list, and are given only where an element's atoms differ by 0.05 e or more.", "A Bader charge is not an oxidation state: in a salt it's usually smaller, and in an alloy it also counts how the atoms share the space.", "Our own script averages the atoms' charges, and gives any maximum of the density on a bond between two like atoms of a non-metal or metalloid to those atoms.", "The remaining notes are on the crystal's structure and ground state.", "r²SCAN+rVV10 puts Cu's and Ag's filled d levels too high, so such a compound's gap is typically 0.6 to 1.1 eV too narrow, and can close."], "structure": {"cell": {"a": 7.222, "b": 11.534, "c": 21.691}, "sites": [["Ag", "8c", 0.1818, 0.1197, 0.0202], ["Ga", "8c", 0.2294, 0.6398, 0.8423], ["P", "8c", 0.0388, 0.5947, 0.3428], ["P", "8c", 0.2357, 0.1241, 0.4142], ["S", "8c", 0.0215, 0.2429, 0.6918], ["S", "8c", 0.0479, 0.2287, 0.3704], ["S", "8c", 0.124, 0.5388, 0.9287], ["S", "8c", 0.1594, 0.6833, 0.4932], ["S", "8c", 0.1727, 0.0124, 0.1199], ["S", "8c", 0.1747, 0.4997, 0.2757]], "relaxed_in": "r²SCAN+rVV10", "starting_structure": "a guess, made by putting other elements into another crystal's structure, and relaxing or resizing it with learned potentials"}, "values": {"mean_charges_e": {"Ag": 0.47, "Ga": 1.3, "P": 1.31, "S": -0.73}, "charges_of_unlike_sites_e": {"P1": 1.35, "P2": 1.27, "S1": -0.71, "S2": -0.7, "S3": -0.72, "S4": -0.77, "S5": -0.8, "S6": -0.7}, "mean_basin_volumes_Å3": {"Ag": 20.9, "Ga": 12.4, "P": 11.1, "S": 28.4}}, "ground_state": {"method": "r²SCAN+rVV10", "program": "our DFT code", "energy_above_hull_meV_per_atom": 0, "magnetic_order": "none"}, "run_times": {"this_property": ["Our DFT code, r²SCAN+rVV10 single point with Bader charges (80 atoms, 24 k-points): 1.9 min on 16 vCPUs (Intel Xeon)."]}}